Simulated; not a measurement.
{"property": "local vibrational modes of a defect", "host": "monoclinic ZrO₂", "formula": "ZrO2", "defect": "N on a site of O paired with Y on a site of Zr", "symbol": "N_O–Y_Zr", "charge": "+1", "space_group_of_the_host": "P2_1/c", "series": ["Local modes of N on a site of O paired with another defect, in monoclinic ZrO₂", "Local modes of N_O–Y_Zr in monoclinic ZrO₂, by charge", "Local modes of N_O–Y_Zr(+1) across hosts"], "method": "Every value is calculated by DFT, and not measured, in the plane-wave PAW program VASP 6.6.1, and is in the meta-GGA r²SCAN unless it's under another method's name. The cell has 72 sites, on the lattice of r²SCAN in our DFT code, with one mean-value k-point, a cutoff of 500 eV and the PAW files N_GW_new, O_GW_new, Y_sv and Zr_sv_GW. Its charge has a uniform background, and its forces no correction for that. Each run began with a rough one in PBEsol, from neutral atoms, whose mismatch in charge can set off a BRMIX warning there. The form and spin that it starts from were the lowest at this charge in HSE06, in a search of many sites, shapes and spins in our DFT code, on an earlier build, in which this charge is stable for some Fermi levels. That leaves out states whose carrier spreads into the host's bands. Such a search misses a lower form in about 4% of cases. r²SCAN relaxed that start, and moved the light atom (N#1) by ±0.02 Å along three axes. The other force constants began as the perfect supercell's in r²SCAN, with guessed springs for new bonds. Those that a local mode needs were then calculated, by further moves along it, until at least 95% of it lay along calculated moves. That analysis is by our own code. To compare methods, the screened hybrid HSE06 and the GGAs PBEsol and RPBE were each set to relax the defect in that cell, and to move it there along the highest of those modes, up to three (only the highest of a degenerate set), allowing for a small change in their shape. All keep that one lattice. Each method's own would change its values. There is no dispersion term, spin–orbit coupling, temperature or zero-point expansion of the lattice.", "lab_check": "For modes of heavier atoms, r²SCAN passed a check against 45 measured lines in semiconductors, with none in an oxide. It found no mode for one. Its harmonic values of the rest were 2.0% off on average and 9% at worst, and its changes between defects in one host were 8% off, with the right sign in 269 of the 270 that were over 3%. HSE06 was about 2% off, and PBEsol and RPBE 3 to 4% too low. Over both H and heavier atoms, 45 isotope shifts were 4.6% off. Most of the measured lines were read in abstracts, reviews and tables, and no mode in a gap of the host's bands was among them.", "known_error": "In 95 defects in oxides, nitrides and other crystals with wide gaps, a cell of about twice this size changed local modes by 0.5% on average and 2.6% at most, but for one that relaxed otherwise. A 2×2×2 k-mesh changed those of about 120 defects by 0.2% on average and 3% at most. Harder PAW files at 950 eV changed 115 defects' modes by 0.5% on average and 7% at most. Moving every atom changed three defects' by at most 0.2%. A mode near a band's edge can count as local in one cell and not in another, and one can be missed if it's weakly localised, above all in a gap, or if it lies mostly on a displaced neighbour. Under 1,000 cm⁻¹ HSE06's values, which come from its forces, are now and then rough. ", "definitions": "A local mode here lies outside the perfect crystal's phonon bands (over 1% above their top, or in a gap and 2.5% clear of them), and has at least 30% of its kinetic energy on the light atoms and their neighbours. The defect's other atoms may have modes of their own, which are given apart, and only where they were calculated and lie over 2% above the bands. The point group is that of the atoms within about 3 Å of the defect, to 0.05 Å. Modes that it makes degenerate are given as one, at their mean, since the cell's shape and its k-points can split them, and can lower the point group too. Wavenumbers are harmonic unless they're called anharmonic, and are for each element's commonest isotope. Whether a mode shows in infrared absorption or Raman scattering isn't calculated. A light atom's force constants and own wavenumbers are with every other atom held, along its three principal axes, and aren't lines of a spectrum. Its quartiles are those of the wavenumbers among which its kinetic energy along that axis is shared once all atoms move. Inside the host's bands these are rough, since they rest mostly on the perfect crystal's force constants, and are no sharp lines. A small v is a vacancy.", "structure_in_r²SCAN": {"shape": "One N lies 0.83 Å from a 3-fold site of O, with 1 O at 1.39 Å, 2 Zr at 2.17 to 2.27 Å and 1 Y at 3.01 Å. One Y lies on a 7-fold site of Zr, with 6 O at 2.16 to 2.33 Å and 1 N at 3.01 Å. Those two atoms are 3.01 Å apart.", "point_group": "C1", "atoms_Å": {"N#1": "0.000 0.000 0.000", "O#2": "0.144 0.404 -1.323", "Zr#3": "1.364 1.676 0.149", "Zr#4": "-1.879 -1.188 0.468", "Y#5": "0.797 -0.736 2.812"}, "largest_force_left_eV/Å": 0.008}, "electrons_in_r²SCAN": {"net_spin_μB": 1, "moments_in_the_atoms'_spheres_μB": {"N#1": 0.58, "O#2": 0.1}, "least_gap_within_one_spin_at_the_k_point_eV": 1.93, "energies_of_other_net_spins_above_it_unrelaxed_eV": {"3 μB": 3.96}}, "top_of_the_host's_phonon_bands_in_r²SCAN": "806 cm⁻¹, from the force constants of a perfect cell of 144 sites. Those lack the long-range field of the longest longitudinal optical waves, which may lie higher, or in a gap. Without that field a gap among the optical bands can also close, and a mode in it then isn't listed.", "local_modes": [{"r²SCAN_wavenumber_cm⁻¹": 986, "degeneracy": 1, "lies": "22% above the host's phonon bands", "motion": "It mainly stretches O#2–N#1.", "shares_of_its_kinetic_energy": {"N#1": 0.54, "O#2": 0.45}, "moves_for_a_longest_of_1": {"N#1": "-0.18 -0.37 0.91", "O#2": "0.06 0.21 -0.82"}, "changes_of_bonds_with_those_moves": {"N#1–O#2": 1.84, "N#1–Zr#3": 0.34, "N#1–Zr#4": -0.54, "N#1–Y#5": -0.9}, "isotopes_in_r²SCAN": [{"change": "¹⁵N in place of ¹⁴N at N#1", "wavenumber_cm⁻¹": 968, "shift_cm⁻¹": -17.9}, {"change": "¹⁸O in place of ¹⁶O at O#2", "wavenumber_cm⁻¹": 962, "shift_cm⁻¹": -24.6}], "by_method_cm⁻¹": {"r²SCAN": 986, "HSE06": 1058, "PBEsol": 1005, "RPBE": 970}, "methods'_range_as_%_of_their_mean": 8.8}], "light_atoms_in_r²SCAN": [{"atom": "N#1", "neighbours_Å": {"O#2": 1.391, "Zr#3": 2.166, "Zr#4": 2.272, "Y#5": 3.014}, "principal_axes": [{"axis": "-0.30 -0.49 0.82", "force_constant_eV/Å²": 29.7, "own_wavenumber_cm⁻¹": 760, "quartiles_cm⁻¹": [250, 990, 990]}, {"axis": "0.71 0.46 0.53", "force_constant_eV/Å²": 16.5, "own_wavenumber_cm⁻¹": 566, "quartiles_cm⁻¹": [530, 600, 630]}, {"axis": "0.64 -0.74 -0.21", "force_constant_eV/Å²": 5.55, "own_wavenumber_cm⁻¹": 328, "quartiles_cm⁻¹": [270, 330, 360]}]}], "bonds_by_method_Å": {"N#1–O#2": {"r²SCAN": 1.391, "HSE06": 1.371, "PBEsol": 1.379, "RPBE": 1.395}}, "host_crystal": {"primitive_cell_Å": ["5.1534 0.0000 -0.0098", "0.0000 5.2249 0.0000", "-0.8617 0.0000 5.2606"], "supercell_matrices": {"72 sites": [[-1, 1, 1], [-1, -1, 1], [1, 0, 2]]}}, "run_times": ["r²SCAN relaxation, force constants and local modes, in VASP, in the small cell (72 atoms): 4,148 s on 16 vCPUs (AMD EPYC).", "HSE06 relaxation and displacements, in VASP, in the small cell (72 atoms): 4,879 s on 32 vCPUs (AMD EPYC).", "PBEsol relaxation and displacements, in VASP, in the small cell (72 atoms): 709 s on 16 vCPUs (AMD EPYC).", "RPBE relaxation and displacements, in VASP, in the small cell (72 atoms): 668 s on 16 vCPUs (AMD EPYC).", "r²SCAN single point at another spin, in VASP, in the small cell (72 atoms): 264 s on 16 vCPUs (AMD EPYC)."]}